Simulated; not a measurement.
{"formula": "Sr3P2S8", "space_group": "R-3c", "property": "phonon spectrum", "method": {"name": "harmonic phonons by finite displacements in r²SCAN+rVV10", "program": "The DFT code for the forces and phonopy 4.13 for the interpolation, with our own scripts for the force constants and sums", "known_error": "In our tests of r²SCAN on insulators without moments, the highest optical frequency at Γ, without any longitudinal shift, was typically 1.3% from the measured one (91 crystals) and the entropy at 298 K 1.2% (62), with nine in ten within about 6 and 4%, but one soft polar mode was 30% too low."}, "notes": ["The force constants are from frozen waves at 4 distinct wavevectors, on a superlattice that is at least 18 Å across.", "The LO–TO splitting is from Born charges and ε∞ found by perturbation theory with r²SCAN.", "The optical frequencies at Γ are without the shift of the longitudinal modes.", "The sums over the modes are given whether or not the crystal survives to each temperature, and leave out anharmonicity and thermal expansion.", "An instability between the calculated wavevectors could be missed, as could a weak one to a uniform strain.", "The Debye temperature is that of a Debye spectrum with the same mean frequency, and can lie far from the usual one, which rests on the sound waves.", "The dispersion's lines are in the reciprocal axes of the conventional cell, and run from Γ up to the wave that doubles the primitive cell. A point with * is interpolated, which is least sure for the lowest branches, and can make a real mode imaginary. At ζ = 0 the longitudinal modes have their shift for that direction.", "Wavevectors q are in the reciprocal axes of the conventional cell.", "The remaining notes are on the crystal's structure and ground state.", "The gap in r²SCAN+rVV10 is typically 20 to 30% too narrow, by our tests."], "values": {"has_imaginary_modes": false, "highest_frequency_cm-1": 587, "optical_frequencies_at_gamma_cm-1": [47, 47, 63, 63, 65, 74, 75, 82, 82, 82, 82, 86, 86, 88, 105, 106, 106, 110, 110, 117, 122, 122, 122, 126, 133, 133, 143, 143, 150, 150, 150, 154, 154, 170, 170, 172, 186, 206, 211, 221, 221, 234, 234, 235, 235, 238, 238, 280, 280, 284, 284, 284, 284, 291, 291, 293, 293, 294, 294, 411, 412, 413, 413, 534, 535, 542, 551, 551, 551, 552, 552, 564, 564, 567, 567], "highest_longitudinal_frequency_at_gamma_cm-1": 587, "frequencies_at_zone_boundary_cm-1": {"q = (0, 0, 3/2)": [29, 29, 29, 29, 70, 70, 70, 70, 75, 75, 80, 80, 86, 86, 86, 86, 89, 89, 105, 105, 116, 116, 116, 116, 119, 119, 119, 119, 144, 144, 148, 148, 148, 148, 163, 163, 163, 163, 189, 189, 209, 209, 228, 228, 228, 228, 236, 236, 236, 236, 282, 282, 282, 282, 285, 285, 293, 293, 293, 293, 297, 297, 411, 411, 413, 413, 535, 535, 552, 552, 552, 552, 558, 558, 565, 565, 565, 565], "q = (0, 1/2, 1)": [30, 40, 45, 54, 58, 58, 59, 59, 74, 75, 77, 78, 82, 88, 89, 93, 94, 94, 103, 103, 110, 115, 116, 120, 122, 122, 127, 130, 132, 140, 149, 150, 153, 157, 158, 159, 163, 164, 182, 192, 195, 203, 221, 228, 228, 231, 233, 238, 240, 240, 279, 280, 282, 283, 287, 288, 289, 294, 294, 294, 296, 297, 411, 411, 413, 413, 534, 537, 538, 539, 548, 552, 557, 558, 562, 569, 575, 584], "q = (1/2, 0, 1/2)": [31, 31, 43, 43, 58, 58, 68, 68, 74, 74, 77, 77, 81, 81, 88, 88, 99, 99, 110, 110, 110, 110, 113, 113, 120, 120, 127, 127, 138, 138, 153, 153, 155, 155, 158, 158, 166, 166, 185, 185, 199, 199, 223, 223, 230, 230, 238, 238, 239, 239, 280, 280, 282, 282, 288, 288, 289, 289, 294, 294, 298, 298, 411, 411, 413, 413, 535, 535, 540, 540, 549, 549, 555, 555, 569, 569, 580, 580]}, "dispersion_cm-1": {"(ζ, 0, 0)": {"ζ = 0": [0, 0, 0, 47, 50, 63, 63, 65, 74, 75, 82, 82, 82, 83, 86, 86, 88, 105, 106, 110, 110, 116, 117, 122, 122, 122, 126, 133, 138, 143, 143, 150, 150, 154, 154, 167, 170, 170, 172, 186, 206, 211, 221, 221, 234, 234, 235, 235, 238, 238, 280, 280, 284, 284, 284, 291, 291, 291, 293, 293, 294, 294, 411, 412, 413, 413, 534, 535, 542, 551, 551, 551, 552, 552, 564, 567, 567, 587], "ζ = 3/4*": [22, 36, 40, 44, 58, 59, 63, 68, 72, 74, 77, 79, 80, 84, 87, 93, 99, 100, 104, 109, 111, 112, 113, 114, 118, 120, 126, 129, 136, 143, 147, 150, 152, 155, 157, 158, 165, 166, 182, 190, 203, 205, 224, 227, 228, 231, 236, 237, 238, 239, 279, 281, 281, 282, 286, 289, 291, 292, 294, 294, 295, 297, 411, 411, 413, 413, 534, 537, 543, 543, 549, 553, 556, 556, 564, 570, 575, 575], "ζ = 3/2": [30, 40, 45, 54, 58, 58, 59, 59, 74, 75, 77, 78, 82, 88, 89, 93, 94, 94, 103, 103, 110, 115, 116, 120, 122, 122, 127, 130, 132, 140, 149, 150, 153, 157, 158, 159, 163, 164, 182, 192, 195, 203, 221, 228, 228, 231, 233, 238, 240, 240, 279, 280, 282, 283, 287, 288, 289, 294, 294, 294, 296, 297, 411, 411, 413, 413, 534, 537, 538, 539, 548, 552, 557, 558, 562, 569, 575, 584]}, "(ζ, ζ, 0)": {"ζ = 0": [0, 0, 0, 47, 50, 63, 63, 65, 74, 75, 82, 82, 82, 83, 86, 86, 88, 105, 106, 110, 110, 116, 117, 122, 122, 122, 126, 133, 138, 143, 143, 150, 150, 154, 154, 167, 170, 170, 172, 186, 206, 211, 221, 221, 234, 234, 235, 235, 238, 238, 280, 280, 284, 284, 284, 291, 291, 291, 293, 293, 294, 294, 411, 412, 413, 413, 534, 535, 542, 551, 551, 551, 552, 552, 564, 567, 567, 587], "ζ = 1/3*": [34, 45, 47, 49, 54, 57, 60, 65, 69, 73, 76, 77, 81, 83, 91, 95, 96, 101, 106, 107, 110, 110, 114, 115, 116, 125, 127, 132, 134, 140, 147, 153, 155, 157, 158, 159, 163, 164, 186, 186, 198, 199, 222, 222, 232, 233, 234, 235, 241, 241, 279, 280, 280, 280, 288, 289, 290, 292, 293, 296, 297, 298, 411, 411, 413, 413, 535, 536, 537, 539, 548, 549, 557, 559, 564, 566, 581, 581], "ζ = 1/2": [30, 40, 45, 54, 58, 58, 59, 59, 74, 75, 77, 78, 82, 88, 89, 93, 94, 94, 103, 103, 110, 115, 116, 120, 122, 122, 127, 130, 132, 140, 149, 150, 153, 157, 158, 159, 163, 164, 182, 192, 195, 203, 221, 228, 228, 231, 233, 238, 240, 240, 279, 280, 282, 283, 287, 288, 289, 294, 294, 294, 296, 297, 411, 411, 413, 413, 534, 537, 538, 539, 548, 552, 557, 558, 562, 569, 575, 584]}, "(0, 0, ζ)": {"ζ = 0": [0, 0, 0, 47, 47, 63, 63, 65, 74, 77, 82, 82, 82, 82, 86, 86, 88, 105, 106, 106, 110, 110, 117, 122, 122, 126, 133, 133, 142, 143, 143, 150, 150, 150, 154, 154, 170, 170, 172, 196, 206, 211, 221, 221, 234, 234, 235, 235, 238, 238, 280, 280, 284, 284, 284, 291, 291, 293, 293, 294, 294, 295, 411, 412, 413, 413, 534, 542, 551, 551, 551, 552, 552, 562, 564, 564, 567, 567], "ζ = 3/4*": [15, 15, 40, 40, 43, 63, 63, 69, 75, 80, 82, 82, 84, 84, 86, 86, 87, 103, 106, 106, 112, 112, 113, 114, 122, 122, 127, 127, 143, 146, 146, 146, 150, 150, 155, 155, 168, 168, 180, 195, 207, 210, 223, 223, 233, 233, 235, 235, 237, 237, 281, 281, 283, 283, 283, 290, 291, 291, 294, 294, 295, 297, 411, 411, 413, 413, 534, 539, 551, 551, 552, 552, 555, 561, 564, 564, 567, 567], "ζ = 3/2": [29, 29, 29, 29, 70, 70, 70, 70, 75, 75, 80, 80, 86, 86, 86, 86, 89, 89, 105, 105, 116, 116, 116, 116, 119, 119, 119, 119, 144, 144, 148, 148, 148, 148, 163, 163, 163, 163, 189, 189, 209, 209, 228, 228, 228, 228, 236, 236, 236, 236, 282, 282, 282, 282, 285, 285, 293, 293, 293, 293, 297, 297, 411, 411, 413, 413, 535, 535, 552, 552, 552, 552, 558, 558, 565, 565, 565, 565]}}, "density_of_states": {"bin_width_cm-1": 40, "percent_of_modes": [3, 12, 17, 14, 7, 11, 3, 14, 0, 0, 5, 0, 0, 10, 5]}, "mean_frequency_cm-1": 235, "mean_frequency_by_element_cm-1": {"Sr": 107, "P": 411, "S": 239}, "debye_temperature_of_the_mean_frequency_K": 451, "widest_gap_cm-1": 121, "branch_groups": [{"branches": 42, "range_cm-1": [0, 211], "kinetic_energy_percent": {"S": 51, "Sr": 41}}, {"branches": 8, "range_cm-1": [221, 241], "kinetic_energy_percent": {"S": 90}}, {"branches": 12, "range_cm-1": [278, 299], "kinetic_energy_percent": {"S": 91}}, {"branches": 4, "range_cm-1": [411, 413], "kinetic_energy_percent": {"S": 99}}, {"branches": 12, "range_cm-1": [534, 587], "kinetic_energy_percent": {"P": 64, "S": 36}}], "zero_point_energy_meV_per_atom": 43.7, "vibrational_free_energy_meV_per_atom": {"50 K": 43, "100 K": 39, "200 K": 22, "298 K": -5, "600 K": -127, "1000 K": -346}, "vibrational_entropy_J_per_K_mol_atoms": {"50 K": 3.9, "100 K": 10.7, "200 K": 21.9, "298 K": 30.1, "600 K": 46.3, "1000 K": 58.7}, "isochoric_heat_capacity_J_per_K_mol_atoms": {"50 K": 6.7, "100 K": 13.1, "200 K": 19.2, "298 K": 21.8, "600 K": 24.0, "1000 K": 24.6}, "isochoric_specific_heat_at_298_K_J_per_g_K": 0.486, "mean_on_site_force_constant_N_per_m": {"Sr": 74, "P": 380, "S": 144}, "rms_displacement_along_one_axis_at_298_K_Å": {"Sr": 0.133, "P": 0.123, "S": 0.136}, "rms_displacement_along_one_axis_at_0_K_Å": {"Sr": 0.048, "P": 0.05, "S": 0.058}, "rms_displacement_by_axis_at_298_K_Å": {"Sr": {"c": 0.124, "perpendicular to c": 0.138}, "P": {"c": 0.115, "perpendicular to c": 0.127}, "S": {"c": 0.131, "perpendicular to c": 0.139}}}, "structure": {"cell": {"a": 9.213, "c": 27.458}, "sites": [["Sr", "18e", 0.3184, 0, 0.25], ["P", "12c", 0, 0, 0.1588], ["S", "12c", 0, 0, 0.0833], ["S", "36f", 0.0357, 0.2253, 0.683]], "relaxed_in": "r²SCAN+rVV10", "starting_structure": "a guess, made by putting other elements into another crystal's structure, and relaxing or resizing it with learned potentials"}, "ground_state": {"method": "r²SCAN+rVV10", "program": "dft", "energy_above_hull_meV_per_atom": 0, "magnetic_order": "none"}, "notes_on_the_results": {"notes": ["The zone's boundary is listed only where a wave doubles the cell. The softest mode there has 45% of its kinetic energy on S, 44% on Sr and 11% on P, and moves the atoms mostly perpendicular to c.", "The remaining notes are on the crystal's structure and ground state.", "An estimate puts this formula's other structure higher. It rests on a stored DFT result in the DFT code's r²SCAN, shifted by a fit to the scale of the DFT code's r²SCAN+rVV10. Only the shift depends on a structure that a learned potential relaxed."]}, "run_times": {"this_property": ["r²SCAN+rVV10 single point (26 atoms, 32 k-points): 25 s on 4 vCPUs (AMD EPYC).", "r²SCAN+rVV10 single point, 61 runs: from 11 s (26 atoms, 32 k-points) to 44 s (52 atoms, 16 k-points) on 16 vCPUs (AMD EPYC), summing to 26 min.", "r²SCAN DFPT permittivity and Born charges with their ground state (26 atoms, 16 k-points, further k-points of its own for the field's response): 20 s on 16 vCPUs (AMD EPYC).", "phonopy, phonon spectrum and thermal properties from given force constants (26 atoms): 4 s on 4 vCPUs (AMD EPYC).", "phonopy, phonon density of states from given force constants (26 atoms): 3 s on 4 vCPUs (AMD EPYC).", "phonopy, phonon dispersion from given force constants (26 atoms): 2 s on 4 vCPUs (AMD EPYC).", "Together these used 7.0 vCPU-hours."]}}